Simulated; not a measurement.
{"formula": "Sr3Si8P14", "space_group": "P2_1/c", "property": "Bader charges", "method": {"name": "r²SCAN, with Bader's analysis of the density", "program": "our DFT code", "known_error": "In our tests on over 100 crystals, our DFT code's and VASP's mean charges of an element differed by 0.01 e in the median, and by about 0.3 e at most, in perchlorates, where our DFT code's match a calculation with all the electrons."}, "notes": ["Sites are numbered by element in the order of the structure's list, and are given only where an element's atoms differ by 0.05 e or more.", "A Bader charge is not an oxidation state: in a salt it's usually smaller, and in an alloy it also counts how the atoms share the space.", "Our own script averages the atoms' charges, and gives any maximum of the density on a bond between two like atoms of a non-metal or metalloid to those atoms.", "The remaining notes are on the crystal's structure and ground state.", "The gap in r²SCAN is typically 20 to 30% too narrow, by our tests."], "structure": {"cell": {"a": 12.402, "b": 13.74, "c": 6.352, "beta": 90.67}, "sites": [["Sr", "2a", 0, 0, 0], ["Sr", "4e", 0.3298, 0.157, 0.8222], ["Si", "4e", 0.0777, 0.1862, 0.4632], ["Si", "4e", 0.1144, 0.6861, 0.0368], ["Si", "4e", 0.3497, 0.6892, 0.3793], ["Si", "4e", 0.3492, 0.5485, 0.8837], ["P", "4e", 0.1386, 0.0528, 0.6272], ["P", "4e", 0.1412, 0.1843, 0.1359], ["P", "4e", 0.1675, 0.5489, 0.8717], ["P", "4e", 0.1698, 0.6758, 0.3782], ["P", "4e", 0.4104, 0.1007, 0.2972], ["P", "4e", 0.4176, 0.5573, 0.2196], ["P", "4e", 0.4206, 0.6799, 0.7116]], "relaxed_in": "r²SCAN", "starting_structure": "a guess, made by putting other elements into another crystal's structure, and relaxing or resizing it with learned potentials"}, "values": {"mean_charges_e": {"Sr": 1.5, "Si": 1.8, "P": -1.35}, "charges_of_unlike_sites_e": {"Si1": 1.73, "Si2": 1.4, "Si3": 2.08, "Si4": 2.0, "P1": -1.06, "P2": -1.72, "P3": -1.17, "P4": -1.67, "P5": -1.03, "P6": -1.17, "P7": -1.63}, "mean_basin_volumes_Å3": {"Sr": 19.9, "Si": 10.4, "P": 28.5}}, "ground_state": {"method": "r²SCAN", "program": "our DFT code", "energy_above_hull_meV_per_atom": 0, "magnetic_order": "none"}, "run_times": {"this_property": ["Our DFT code, r²SCAN single point with Bader charges (50 atoms, 40 k-points): 42 s on 16 vCPUs (AMD EPYC)."]}}